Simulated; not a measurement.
{"formula": "Sc6MoSb2", "space_group": "P-62m", "property": "orbital make-up of the electronic states", "method": {"name": "r²SCAN, with Löwdin's projections of the states", "program": "our DFT code", "known_error": "In our tests on 61 crystals, our DFT code and VASP agreed within 0.05 eV on a centre and 1 point on a share nine times in ten, but another choice of orbitals often changes a share by 10 to 60% of itself, and typically moves a centre by 0.1 eV, or by 0.3 for an early metal's d and 0.7 for a metal's p."}, "notes": ["Our DFT code projects the states on free atoms' orbitals, made orthogonal by Löwdin's method, and our own script averages over energy, so counts and shares are approximate.", "A shell's centre is the mean energy of the middle 80% of its filled states, over all its element's atoms, and its marks are the means around their 10% and 90% points. Its count includes its share of the bonds, so a formally empty shell has one too.", "Energies are from the Fermi level, and states are counted down to −17 eV. A shell may have gaps between its marks, so its centre is a mean and needn't be a level. Weight in a distant band can pull a mark far out, and the centre too.", "Densities of states are of both spins, and are converged to about 5%, except beside narrow peaks and in dips. Those at the Fermi level are averaged over about 0.1 eV, so beside a steep edge they take in its tail.", "The rest of the states lies in shells that aren't named, such as most elements' outer s, or in no orbital, as between the atoms. Most metals' empty p shells aren't projected on, so their neighbours' counts and shares take in part of that weight.", "The d shell of Sc is wide enough to take in part of the neighbours' states, so its weight in the filled states and at the Fermi level can be too high.", "These states are calculated without spin–orbit coupling, which would split Sb 5p."], "values": {"filled_shells": {"Sc 3d": {"electrons_per_atom": 1.8, "centre_eV": -1.48, "lower_mark_eV": -3.9, "upper_mark_eV": -0.3}, "Mo 4d": {"electrons_per_atom": 5.7, "centre_eV": -1.47, "lower_mark_eV": -2.2, "upper_mark_eV": -1.0}, "Sb 5s": {"electrons_per_atom": 1.6, "centre_eV": -9.95, "lower_mark_eV": -10.4, "upper_mark_eV": -8.0}, "Sb 5p": {"electrons_per_atom": 4.1, "centre_eV": -3.19, "lower_mark_eV": -4.5, "upper_mark_eV": -1.5}}, "states_at_the_fermi_level_per_eV_per_atom": 0.4, "mean_states_per_eV_per_atom_in_ranges_from_the_fermi_level": {"−1.5 to 0 eV": 0.87, "−0.3 to 0 eV": 0.66, "0 to 0.3 eV": 0.43, "0 to 1.5 eV": 0.99}, "shares_at_the_fermi_level_percent": {"Sc 3d": 84, "Sb 5p": 3, "Mo 4d": 2, "the rest": 11}, "states_at_the_fermi_level_per_eV_per_atom_of_its_element": {"Sc 3d": 0.5, "Mo 4d": 0.075, "Sb 5s": 0.008, "Sb 5p": 0.052}}, "structure": {"cell": {"a": 7.618, "c": 4.084}, "sites": [["Sc", "3f", 0.398, 0, 0], ["Sc", "3g", 0.7629, 0, 0.5], ["Mo", "1a", 0, 0, 0], ["Sb", "2d", "1/3", "2/3", 0.5]], "relaxed_in": "r²SCAN", "starting_structure": "a guess, made by putting other elements into another crystal's structure, and relaxing or resizing it with learned potentials"}, "ground_state": {"method": "r²SCAN", "program": "our DFT code", "energy_above_hull_meV_per_atom": 0, "magnetic_order": "none"}, "notes_on_the_results": {"notes": ["Within 1.5 eV of the Fermi level the density of states, per eV and atom and averaged over about 0.1 eV, is highest (1.98) at +1.20 eV. It stays above half of that from +1.02 to +1.38 eV. Within 1.5 eV of the Fermi level it is lowest (0.28) at −0.95 eV."]}, "run_times": {"this_property": ["Our DFT code, r²SCAN single point with density of states (9 atoms, 324 k-points, 1,600-point k-mesh for the density of states): 23 s on 16 vCPUs (AMD EPYC)."]}}